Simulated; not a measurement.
{"series": "Single impacts of Ar at 15 eV on bare Ru(0001), along the normal", "what_changes": "the aim", "about": "These values are gathered from the members' own records, and the series may have further members that aren't given here. A pair of members is compared in the methods that have both. The methods disagree on it if two put it in opposite orders, each by more than any stated margin, and it's otherwise too close to tell if one is within that margin. Signs are counted likewise. A percentage is null where the mean size is within the margin. Agreement between methods doesn't show that they're right.", "quantities": [{"quantity": "the share of its energy that the projectile takes away, in %", "methods_and_checks": ["Each value is from one trajectory of a neutral atom into a slab at rest, by Born–Oppenheimer dynamics in VASP in the functional that is named. In r²SCAN this method passed our check against measured scattering and trapping of noble gases on Pt and W, which doesn't test damage or sputtering. The periodic cells are small, which can change what leaves and the damage. Such cells were tested against much larger ones with Ar, on a learned potential. Where either cell lost an atom off its top, both lost as many in about 70%. The counts of broken bonds differed by 28% of their mean. Bonds are judged by distance."], "members": [{"member": "a point 0.1 Å from the highest Ru atom", "note": "In r²SCAN: The Ar is reflected, and keeps 4.69 eV (31.2% of its energy). Nothing else leaves within 156 fs. No bond is left broken or new.", "r²SCAN": 31.2}, {"member": "a point 0.1 Å from the middle of the widest gap between the top atoms", "note": "In r²SCAN: The Ar is reflected, and keeps 4.43 eV (29.6% of its energy). Nothing else leaves within 196 fs. No bond is left broken or new.", "r²SCAN": 29.6}, {"member": "point 1 of an evenly scattered sequence", "note": "In r²SCAN: The Ar is reflected, and keeps 7.07 eV (47.1% of its energy). Nothing else leaves within 240 fs. No bond is left broken or new.", "r²SCAN": 47.1}]}, {"quantity": "the projectile's greatest depth beneath the host's highest atom, in Å", "methods_and_checks": ["Each value is from one trajectory of a neutral atom into a slab at rest, by Born–Oppenheimer dynamics in VASP in the functional that is named. In r²SCAN this method passed our check against measured scattering and trapping of noble gases on Pt and W, which doesn't test damage or sputtering."], "members": [{"member": "a point 0.1 Å from the highest Ru atom", "r²SCAN": -1.5}, {"member": "a point 0.1 Å from the middle of the widest gap between the top atoms", "r²SCAN": -0.79}, {"member": "point 1 of an evenly scattered sequence", "r²SCAN": -1.28}]}, {"quantity": "the greatest kinetic energy of any of the slab's atoms, in eV", "methods_and_checks": ["Each value is from one trajectory of a neutral atom into a slab at rest, by Born–Oppenheimer dynamics in VASP in the functional that is named. In r²SCAN this method passed our check against measured scattering and trapping of noble gases on Pt and W, which doesn't test damage or sputtering."], "members": [{"member": "a point 0.1 Å from the highest Ru atom", "r²SCAN": 8.18}, {"member": "a point 0.1 Å from the middle of the widest gap between the top atoms", "r²SCAN": 2.26}, {"member": "point 1 of an evenly scattered sequence", "r²SCAN": 5.34}]}, {"quantity": "the potential energy at the step with the greatest force on the projectile, in eV", "methods_and_checks": ["Single points in VASP on structures from one r²SCAN trajectory for each member, counted from the slab at rest and the projectile far away. All the methods share those structures, and what an impact leaves is partly chance, so their agreement doesn't make a jump between members a trend. No such energy has been checked against a measurement."], "members": [{"member": "a point 0.1 Å from the highest Ru atom", "r²SCAN": 11.46, "r²SCAN+rVV10": 11.24, "PBEsol": 10.82, "RPBE": 12.18}, {"member": "a point 0.1 Å from the middle of the widest gap between the top atoms", "r²SCAN": 10.75, "r²SCAN+rVV10": 10.51, "PBEsol": 9.85, "RPBE": 11.77}, {"member": "point 1 of an evenly scattered sequence", "r²SCAN": 10.05, "r²SCAN+rVV10": 9.83, "PBEsol": 9.38, "RPBE": 10.85}], "agreement": {"margin": 0.2, "all methods": {"on_each_member's_sign": {"agree": 3, "disagree": 0}, "on_each_pair's_order": {"agree": 3, "disagree": 0}}, "r²SCAN+rVV10 against r²SCAN": {"on_each_member's_sign": {"agree": 3, "disagree": 0}, "on_each_pair's_order": {"agree": 3, "disagree": 0}, "mean_difference": -0.227, "mean_absolute_difference_as_percent_of_the_mean_size": 2.1, "mean_absolute_difference_in_changes_between_members_as_percent_of_their_mean_size": 1.4}, "PBEsol against r²SCAN": {"on_each_member's_sign": {"agree": 3, "disagree": 0}, "on_each_pair's_order": {"agree": 3, "disagree": 0}, "mean_difference": -0.737, "mean_absolute_difference_as_percent_of_the_mean_size": 6.9, "mean_absolute_difference_in_changes_between_members_as_percent_of_their_mean_size": 18.4}, "RPBE against r²SCAN": {"on_each_member's_sign": {"agree": 3, "disagree": 0}, "on_each_pair's_order": {"agree": 3, "disagree": 0}, "mean_difference": 0.847, "mean_absolute_difference_as_percent_of_the_mean_size": 7.9, "mean_absolute_difference_in_changes_between_members_as_percent_of_their_mean_size": 21.3}}}]}